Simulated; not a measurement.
{"formula": "CaY8", "space_group": "I4/mmm", "property": "Bader charges", "method": {"name": "r²SCAN, with Bader's analysis of the density", "program": "our DFT code", "known_error": "In our tests on over 100 crystals, our DFT code's and VASP's mean charges of an element differed by 0.01 e in the median, and by about 0.3 e at most, in perchlorates, where our DFT code's match a calculation with all the electrons."}, "notes": ["Sites are numbered by element in the order of the structure's list, and are given only where an element's atoms differ by 0.05 e or more.", "A range is over the atoms of one site, which the magnetic order or its distortion makes unlike.", "A Bader charge is not an oxidation state: in a salt it's usually smaller, and in an alloy it also counts how the atoms share the space.", "Our own script averages the atoms' charges, and gives any maximum of the density on a bond between two like atoms of a non-metal or metalloid to those atoms.", "Electrons between the atoms, as in an electride, count as an atom's unless the density has a maximum there.", "The remaining notes are on the crystal's structure and ground state.", "r²SCAN can give a metal moments that are too large, or that the real one lacks, and can choose the wrong order."], "caution": "The crystal's structure or ground state is in some doubt; see the notes after the results.", "values": {"mean_charges_e": {"Ca": 1.12, "Y": -0.05}, "charges_of_unlike_sites_e": {"Y1": {"from": -0.44, "to": -0.17}, "Y2": 0.2}, "mean_basin_volumes_Å3": {"Ca": 18.6, "Y": 35.7}, "electrons_outside_the_atoms_per_formula_unit": 0.73}, "structure": {"cell": {"a": 10.976, "c": 5.179}, "sites": [["Ca", "2a", 0, 0, 0], ["Y", "8h", 0.3262, 0.3262, 0], ["Y", "8i", 0.3386, 0, 0]], "relaxed_in": "r²SCAN", "starting_structure": "a guess, made by putting other elements into a known structure and scaling its cell"}, "ground_state": {"method": "r²SCAN", "program": "our DFT code", "energy_above_hull_meV_per_atom": 91, "magnetic_order": "antiferromagnetic", "kind_of_order_is_decided_in_this_method": false}, "notes_on_the_results": {"notes": ["The density has maxima away from the nuclei, whose 0.73 electrons per formula unit belong to no atom.", "The basins leave out 2% of the cell, where the density is under 0.001 electrons per bohr³ or belongs to no atom.", "The remaining notes are on the crystal's structure and ground state.", "The magnetic order is undecided, since the runs disagree on how the lowest states rank.", "In its magnetic order, a distortion strains the crystal by up to 2.5%, which is averaged out in the structure that is given."]}, "run_times": {"this_property": ["Our DFT code, r²SCAN single point with Bader charges (18 atoms, 384 k-points, spin-polarised): 3.2 min on 16 vCPUs (AMD EPYC)."]}}